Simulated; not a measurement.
{"property": "energy of a planar fault in a random alloy", "host": "Cu", "host_structure": "fcc", "alloy": "Cu(1−x)Si(x) at x = 0.083", "fault": "midpoint of the slip by 1/6[1 1 -2] on (1 1 1)", "series": ["The midpoint of the slip by 1/6[1 1 -2] on (1 1 1) in fcc Cu(1−x)Si(x)", "The midpoint of the slip by 1/6[1 1 -2] on (1 1 1) in fcc Cu with a guest on a twelfth of the sites of Cu"], "definition": "The energy is the excess over the same cell before it slips, for each unit of area. The midpoint lies at or near the top of the slip's barrier. It's the mean over six planes, each slipped in turn, with no atoms changing places, and so with no segregation. The alloy is taken as random, in the host's structure, and needn't be stable so.", "method": "r²SCAN, with plane waves and PAW, in a leaning periodic cell of 72 atoms with no vacuum, and one fault in its 12 Å. The cell is a special quasirandom one of our own making, with as many guests in each plane, annealed so that their pairs, and the changes in those on slipping, are near a random alloy's. Its volume and atoms were relaxed. After each slip the atoms and the cell's height relaxed again, with each atomic plane's centre held sideways. The plane waves faded out smoothly about a cutoff of 450 eV, with Gaussian smearing of 0.2 eV, and energies are taken to zero width. It was relaxed on 3×3×2 k-points, and its energy is on 6×6×4. The DFT code's search for lower electronic states ran on each final structure, on the coarser mesh, and included magnetic ones. PBEsol and RPBE repeated every slip as single points on r²SCAN's structures, at 360 and 360 eV. The structures were scaled by 0.997 for PBEsol and 1.027 for RPBE, which brings the pure host to that functional's own volume. There is no spin–orbit coupling, and no vibration or temperature. r²SCAN took 3 such cells, from different seeds, and the energy is their mean. The other methods took the first alone, and add r²SCAN's change from that to the mean. The details below are the first's.", "known_errors": "The energy of slip hasn't been checked against measurements. Denser k-meshes moved three metallic alloys' energies by about 2 mJ/m² or less, which is up to a third of a small one. Six pure metals in this short cell were within 3 mJ/m² of their own records, which is 16% for Ag. Dilute cells from different seeds can be alike, and then understate the error. ", "fault_energy_mJ_per_m2": {"r2SCAN": 149, "PBEsol": 151, "RPBE": 123}, "agreement": "The methods agree on the sign. They span 28, or 20% of their mean size.", "by_cell_r2SCAN_mJ_per_m2": [148, 149, 151], "by_slip_mJ_per_m2": {"r2SCAN": [146, 149, 117, 177, 164, 136], "PBEsol": [148, 150, 120, 177, 164, 139], "RPBE": [120, 121, 98.5, 143, 135, 112]}, "standard_deviation_of_single_slips_r2SCAN_mJ_per_m2": 21.2, "at_the_fault_r2SCAN": {"on_the_coarser_mesh_mJ_per_m2": 157, "expansion_along_the_normal_ang": 0.05, "bonds_across_a_plane": {"Cu–Cu": {"count": 21.8, "mean_ang": 2.514}, "Cu–Si": {"count": 3.7, "mean_ang": 2.439}, "Si–Si": {"count": 0.2, "mean_ang": 2.622}}}, "before_the_slip_r2SCAN": {"a_ang": 3.583, "a_over_the_host's": 1.002, "bonds_in_the_cell": {"Cu–Cu": {"count": 362.0, "mean_ang": 2.536}, "Cu–Si": {"count": 68.0, "mean_ang": 2.516}, "Si–Si": {"count": 2.0, "mean_ang": 2.7}}, "mean_bader_charges_e": {"Cu": -0.01, "Si": 0.09}, "cell_ang": [[7.6, -4.388, 0.0], [0.0, 8.776, 0.0], [0.0, 0.0, 12.411]], "atoms_ang": ["Cu 1.249 0.732 1.035", "Cu 2.531 2.940 1.041", "Cu 3.786 0.724 1.020", "Cu 5.052 2.885 1.008", "Si 6.329 0.717 1.048", "Cu -0.034 7.282 1.044", "Cu 1.261 5.129 1.033", "Cu 2.505 -1.449 1.006", "Cu 3.788 5.120 1.020", "Cu 5.083 -1.466 1.060", "Cu 6.331 -3.666 1.046", "Cu 0.011 2.939 1.038", "Cu 2.525 1.462 3.099", "Cu 3.812 3.664 3.099", "Cu 5.064 1.442 3.078", "Cu 6.322 3.657 3.105", "Cu -0.012 5.826 3.102", "Cu 1.242 -0.732 3.101", "Cu 2.532 5.855 3.089", "Cu 3.767 -0.741 3.092", "Si 5.016 -2.952 3.037", "Cu 6.314 -0.760 3.128", "Cu -0.039 1.465 3.143", "Cu 1.291 3.651 3.112", "Cu 0.025 0.003 5.203", "Cu 1.268 2.185 5.187", "Cu 2.551 -0.005 5.157", "Cu 3.833 2.217 5.139", "Cu 5.072 0.023 5.182", "Cu 6.345 2.201 5.164", "Cu -0.003 4.369 5.189", "Cu 1.277 6.554 5.147", "Cu 2.535 4.384 5.185", "Cu 3.833 -2.192 5.142", "Cu 5.106 4.439 5.158", "Si 6.355 -2.149 5.224", "Si 1.355 0.679 7.207", "Cu 2.554 2.914 7.223", "Cu 3.816 0.740 7.244", "Cu 5.089 2.942 7.225", "Cu 6.348 0.749 7.256", "Cu 0.027 7.306 7.228", "Cu 1.271 5.102 7.244", "Cu 2.552 -1.475 7.232", "Cu 3.800 5.110 7.241", "Cu 5.070 -1.455 7.222", "Cu 6.379 -3.655 7.257", "Cu 0.036 2.890 7.283", "Cu 2.479 1.467 9.287", "Cu 3.790 3.654 9.298", "Cu 5.073 1.482 9.293", "Cu 6.325 3.671 9.329", "Cu 0.003 5.867 9.311", "Cu 1.250 -0.691 9.291", "Cu 2.533 5.841 9.288", "Cu 3.796 -0.719 9.337", "Cu 5.052 -2.920 9.300", "Cu 6.323 -0.717 9.315", "Si -0.081 1.506 9.354", "Cu 1.249 3.667 9.342", "Cu 0.008 -0.007 11.381", "Cu 1.260 2.184 11.377", "Si 2.561 -0.008 11.393", "Cu 3.763 2.181 11.336", "Cu 5.077 0.004 11.398", "Cu 6.330 2.189 11.376", "Cu -0.004 4.418 11.412", "Cu 1.292 6.613 11.341", "Cu 2.528 4.394 11.375", "Cu 3.809 -2.190 11.378", "Cu 5.043 4.370 11.393", "Cu 6.330 -2.213 11.384"]}, "run_times": ["r²SCAN relaxation of the perfect crystal, in the DFT code (1 atoms): 12 s on 8 vCPUs (AMD EPYC).", "r²SCAN relaxation and single point of the perfect alloy, in the DFT code, 3 runs (72 atoms): 593 to 766 s each on 16 vCPUs (AMD EPYC).", "r²SCAN relaxation and single point of the alloy, slipped on one plane, in the DFT code, 18 runs (72 atoms): 452 to 565 s each on 16 vCPUs (AMD EPYC).", "PBEsol search for the perfect crystal's volume, in the DFT code (1 atoms): 4 s on 8 vCPUs (AMD EPYC).", "PBEsol single points on r²SCAN's structures, in the DFT code, 7 runs (72 atoms): 175 to 198 s each on 16 vCPUs (AMD EPYC).", "RPBE search for the perfect crystal's volume, in the DFT code (1 atoms): 6 s on 8 vCPUs (AMD EPYC).", "RPBE single points on r²SCAN's structures, in the DFT code, 7 runs (72 atoms): 147 to 207 s each on 16 vCPUs (AMD EPYC)."]}